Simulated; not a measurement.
{"material": "I4₁/amd GdVO₄(110) on P6₃mc CdBr₂(0001) [4H polytype]", "family": "junctions of semiconductors and insulators", "design": {"substrate": "CdBr2", "film": "GdVO4", "fit": 1}, "method": "One abrupt interface between two stoichiometric slabs in vacuum, at 0 K, with the film strained to the substrate. Indices are on the axes of each space group's standard setting. Each crystal was relaxed beforehand in r²SCAN+rVV10 in VASP. The learned potential PET-MAD ranked its faces and endings, and with D3 chose the arrangement, and but for magnetic metals and some other magnets set the film's thinning and inner displacements and each slab's far face, which DFT holds as they are. r²SCAN+rVV10 in our DFT code (PAW, 480 eV, dipole correction) relaxed up to 6 Å on each side of the interface, and the same atoms of each slab alone, for up to three pairs of endings. The values are those of the pair with the highest work of separation less the cost of its two cuts, which is the potential's less what the bare slabs gain in DFT. Band edges are those of the unstrained bulk crystals in HSE06, plus any spin–orbit shift from r²SCAN in VASP, lined up by the atoms' potentials in each slab's middle, and followed to the interface along any field there.", "check_against_measurements": {"summary": "The valence offsets were compared with published measurements on 103 pairs, whatever face was measured, and the conduction offsets on 40, many of them derived from measured gaps. They were 0.91 and 0.93 eV off (root mean square). Half of the valence offsets were within 0.38 eV, but 19 missed by over 1 eV, and the worst by 3.9 eV. Sorted afterwards, those with a face that is said to be made neutral by a partly filled plane, or with a warning of a field, did no better than predicting no change, and those with a gap of over 6 eV were about 1.2 eV off. The work and the dipole are unchecked. About a fifth of the library was added after this comparison: most of its magnets, ordered alloys and semimetals, every crystal of over 24 atoms, and those with Pr, Nd or a noble gas.", "properties": {"valence offset": {"bar": "missed, with a mean error in a change of 0.92 eV, against a bar of 0.35 and 1.76 for predicting no change", "least_change_taken_as_resolved": "0.95 eV"}, "conduction offset": {"bar": "missed, with a mean error in a change of 0.70 eV, against a bar of 0.35 and 1.42 for predicting no change", "least_change_taken_as_resolved": "0.95 eV"}}}, "known_limit": "Where our DFT code holds a lanthanide's 4f shell in the core, it uses pslibrary's PAW files with an added f projector. That projector was set by agreement with VASP, so a repeat in VASP isn't wholly independent.", "warnings": ["The 4f electrons of Gd are held in the core, as for a trivalent atom, by pslibrary's PAW files with an added f projector that was set by agreement with VASP.", "Nothing tests how far the two crystals would react in time, or whether this interface could be grown. Other faces, endings or oxygen contents can give very different values."], "substrate": {"formula": "CdBr2", "space_group": "P6_3mc", "lattice_lengths_A": [3.99, 3.99, 12.612], "face": "(0001)", "cells_in_the_ending": 1, "outer_planes_before_relaxing": "Br, Cd at 1.6 Å", "on_the_relaxed_bare_face": "each element's outermost atom lies at a depth of 0.0 Å for Br and 1.6 Å for Cd", "hse06_gap_eV": 3.89, "r2scan_rvv10_gap_without_spin_orbit_coupling_eV": 3.42, "spin_orbit_coupling_included": true, "bare_ionisation_energy_eV": 7.82, "bare_electron_affinity_eV": 3.94}, "film": {"formula": "GdVO4", "space_group": "I4_1/amd", "lattice_lengths_A": [7.159, 7.159, 6.317], "face": "(110)", "cells_in_the_ending": 1, "outer_planes_before_relaxing": "O₂, GdV at 0.9 Å, O₂ at 1.9 Å, O₂ at 2.5 Å", "on_the_relaxed_bare_face": "each element's outermost atom lies at a depth of 0.0 Å for O, 0.9 Å for V and 1.1 Å for Gd", "note": "The lattice lengths are the unstrained crystal's, and the bare levels the strained film's.", "hse06_gap_eV": 4.46, "r2scan_rvv10_gap_without_spin_orbit_coupling_eV": 3.31, "spin_orbit_coupling_included": true, "bare_ionisation_energy_eV": 8.91, "bare_electron_affinity_eV": 4.45}, "fit": "3 cells of GdVO₄(110) on 7 of CdBr₂(0001), with [1-10] along [5-4-10], in 96.5 Å² and 228 atoms; the film is strained by +4.3% and −3.5% in the plane and −1.3% along its normal", "values": {"valence_offset_eV": -1.01, "conduction_offset_eV": -0.44, "work_of_separation_J_per_m2": 0.17, "shortest_distance_across_A": 3.02, "interface_dipole_eV": 0.08, "alignment": "staggered (type II), with the lower conduction edge in GdVO₄ and the higher valence edge in CdBr₂"}, "standard_errors": {}, "definitions": {"valence_offset_eV": "The film's valence edge less the substrate's.", "conduction_offset_eV": "The film's conduction edge less the substrate's.", "work_of_separation_J_per_m2": "The energy to part the interface into two relaxed slabs, with the film still strained.", "shortest_distance_across_A": "The shortest distance between an atom of the substrate and one of the film.", "interface_dipole_eV": "How far joining raises the film's levels against the substrate's, from where a common vacuum level puts them."}, "search": ["the learned potential PET-MAD, with D3's dispersion, relaxed 32 placings, and has a work of separation of 0.17 J/m² for this one", "CdBr₂ ends, before relaxing and in one cell of its face, in Br, Cd at 1.6 Å", "GdVO₄ ends, before relaxing and in one cell of its face, in O₂, GdV at 0.9 Å, O₂ at 1.9 Å, O₂ at 2.5 Å", "this CdBr₂ is the 4H polytype, with four planes of anions to a repeat", "the potential has no spin, and was given Y in place of Gd"], "other_endings": [], "bonding": "shortest distance across 3.02 Å (O–Br, the film's atom first); contacts within 1.17 times their covalent radii and 0.7 Å of both atoms' shortest: none", "structure": {"cell_A": [[-1.995, 10.366, 0.0], [-7.98, -6.911, 0.0], [0.0, 0.0, 57.6]], "symbols": "Br Cd Br Br Cd Br Br Cd Br Br Cd Br Br Cd Br Br Cd Br Br Cd Br Br Cd Br Br Cd Br Br Cd Br Br Cd Br Br Cd Br Br Cd Br Br Cd Br Br Cd Br Br Cd Br Br Cd Br Br Cd Br Br Cd Br Br Cd Br Br Cd Br Br Cd Br Br Cd Br Br Cd Br Br Cd Br Br Cd Br Br Cd Br Br Cd Br O O Gd V O O O O Gd V O O O O Gd V O O O O Gd V O O O O Gd V O O O O Gd V O O O O Gd V O O O O Gd V O O O O Gd V O O O O Gd V O O O O Gd V O O O O Gd V O O O O Gd V O O O O Gd V O O O O Gd V O O O O Gd V O O O O Gd V O O O O Gd V O O O O Gd V O O O O Gd V O O O O Gd V O O O O Gd V O O O O Gd V O O O O Gd V O O", "substrate_atoms": 84, "positions_from_the_learned_potential_A": [[-5.98, -1.16, 6.75], [-3.99, -2.31, 8.31], [-5.98, -3.46, 9.87], [-3.99, -2.3, 13.02], [-5.98, -1.15, 14.59], [-5.98, -3.46, 16.16], [-5.98, -1.15, 19.32], [-3.99, -2.3, 20.89], [-5.98, -3.46, 22.46], [-4.01, -2.34, 25.66], [-6.01, -1.16, 27.17], [-6.05, -3.45, 28.78], [-7.98, 2.3, 6.75], [-5.98, 1.15, 8.31], [-7.98, -0.0, 9.87], [-5.98, 1.15, 13.02], [-7.98, 2.3, 14.59], [-7.98, 0.0, 16.16], [-7.98, 2.3, 19.32], [-5.98, 1.15, 20.89], [-7.98, 0.0, 22.46], [-5.95, 1.16, 25.61], [-7.99, 2.31, 27.06], [-7.99, 0.03, 28.62], [-3.99, 2.3, 6.75], [-1.99, 1.15, 8.31], [-3.99, -0.0, 9.87], [-2.0, 1.15, 13.02], [-3.99, 2.3, 14.59], [-3.99, 0.0, 16.16], [-3.99, 2.3, 19.32], [-2.0, 1.15, 20.89], [-3.99, 0.0, 22.46], [-2.06, 1.18, 25.63], [-4.01, 2.31, 27.27], [-4.02, -0.03, 28.75], [-5.98, 5.75, 6.75], [-3.99, 4.6, 8.31], [-5.98, 3.45, 9.87], [-3.99, 4.61, 13.02], [-5.98, 5.76, 14.59], [-5.98, 3.46, 16.16], [-5.98, 5.76, 19.32], [-3.99, 4.61, 20.89], [-5.98, 3.46, 22.46], [-4.04, 4.61, 25.7], [-6.02, 5.76, 27.33], [-6.05, 3.41, 28.8], [-7.98, -4.61, 6.75], [-7.98, 4.6, 8.31], [-2.0, 10.36, 9.87], [-7.98, 4.61, 13.02], [-7.98, -4.61, 14.59], [0.0, 0.0, 16.16], [-7.98, -4.61, 19.32], [-7.98, 4.61, 20.89], [0.0, 0.0, 22.46], [-7.96, 4.65, 25.62], [-8.01, -4.59, 27.16], [-2.01, 10.35, 28.61], [-1.99, 5.75, 6.75], [-7.98, -2.31, 8.31], [-2.0, 3.45, 9.87], [-7.98, -2.3, 13.02], [-2.0, 5.76, 14.59], [-2.0, 3.46, 16.16], [-2.0, 5.76, 19.32], [-7.98, -2.3, 20.89], [-2.0, 3.46, 22.46], [-8.01, -2.32, 25.6], [-2.02, 5.75, 27.18], [-1.99, 3.47, 28.79], [-1.99, -1.16, 6.75], [-1.99, 8.06, 8.31], [-3.99, 6.91, 9.87], [-2.0, 8.06, 13.02], [-2.0, -1.15, 14.59], [-3.99, 6.91, 16.16], [-2.0, -1.15, 19.32], [-2.0, 8.06, 20.89], [-3.99, 6.91, 22.46], [-2.05, 8.03, 25.57], [-2.02, -1.16, 27.15], [-3.98, 6.94, 28.8], [-3.55, -1.79, 50.85], [-4.82, 1.82, 50.84], [-5.18, -2.86, 49.7], [-6.18, 2.32, 49.98], [-4.99, 6.86, 49.01], [-5.37, 3.54, 49.02], [-5.32, -4.6, 48.29], [-3.05, 4.63, 48.29], [-5.18, 5.2, 47.44], [-8.18, 4.62, 47.37], [-6.95, 3.92, 46.45], [-3.42, 6.47, 46.44], [-4.42, 3.6, 45.89], [-5.94, 6.79, 45.89], [-6.18, 2.32, 44.95], [-5.18, -2.86, 44.95], [-4.06, 1.77, 44.01], [-4.3, -1.74, 44.02], [-4.31, 6.32, 43.39], [-6.06, 4.08, 43.39], [-8.17, 4.62, 42.45], [-5.18, 5.2, 42.45], [-3.95, 4.49, 41.51], [-6.41, 5.91, 41.51], [-3.42, -1.58, 40.89], [-4.95, 1.61, 40.89], [-5.18, -2.87, 39.95], [-6.18, 2.32, 39.95], [-5.06, 6.96, 39.01], [-5.3, 3.44, 39.02], [-7.3, 5.74, 38.39], [-3.07, 4.65, 38.39], [-5.18, 5.2, 37.45], [-8.17, 4.62, 37.45], [-6.94, 3.91, 36.52], [-3.42, 6.47, 36.51], [-4.42, 3.59, 35.96], [-5.95, 6.8, 35.95], [-6.18, 2.32, 34.97], [-5.18, -2.86, 35.02], [-4.05, 1.76, 34.08], [-4.32, -1.72, 34.09], [-4.38, 6.42, 33.37], [-5.99, 3.99, 33.39], [-8.17, 4.62, 32.71], [-5.18, 5.2, 32.42], [-3.83, 4.69, 31.55], [-6.54, 5.7, 31.54], [-1.55, 3.96, 50.85], [-2.83, 7.58, 50.84], [-3.19, 2.9, 49.7], [-4.18, 8.08, 49.98], [-1.0, 2.25, 49.01], [-1.38, -1.07, 49.02], [-3.32, 1.16, 48.29], [-9.04, 3.48, 48.29], [-1.19, 0.59, 47.44], [-4.19, 0.02, 47.37], [-2.96, -0.69, 46.45], [-7.41, -5.04, 46.44], [-2.42, 9.36, 45.89], [-1.95, 2.19, 45.89], [-4.18, 8.08, 44.95], [-3.19, 2.89, 44.95], [-2.07, 7.53, 44.01], [-2.31, 4.02, 44.02], [-8.3, -5.2, 43.39], [-2.07, -0.53, 43.39], [-4.18, 0.01, 42.45], [-1.19, 0.59, 42.45], [-9.94, 3.33, 41.51], [-2.42, 1.3, 41.51], [-1.43, 4.18, 40.89], [-2.95, 7.37, 40.89], [-3.19, 2.89, 39.95], [-4.19, 8.08, 39.95], [-1.07, 2.35, 39.01], [-3.31, 9.2, 39.02], [-3.31, 1.14, 38.39], [-9.05, 3.5, 38.39], [-1.19, 0.59, 37.45], [-4.18, 0.01, 37.45], [-2.95, -0.7, 36.52], [-7.41, -5.04, 36.51], [-2.42, 9.35, 35.97], [-1.96, 2.18, 35.94], [-4.19, 8.08, 34.98], [-3.19, 2.89, 35.02], [-2.06, 7.52, 34.11], [-2.33, 4.05, 34.12], [-0.38, 1.84, 33.38], [-2.02, -0.6, 33.44], [-4.19, 0.01, 32.69], [-1.19, 0.59, 32.46], [-9.8, 3.48, 31.64], [-2.52, 1.06, 31.54], [-7.54, 2.81, 50.85], [-6.82, -3.94, 50.84], [-9.17, 1.75, 49.7], [-8.17, -3.44, 49.98], [-6.99, 1.1, 49.01], [-7.37, -2.22, 49.02], [-9.31, 0.01, 48.29], [-5.05, -1.13, 48.29], [-7.18, -0.56, 47.44], [-2.19, 5.77, 47.37], [-8.94, -1.84, 46.45], [-5.41, 0.72, 46.44], [-6.41, -2.16, 45.89], [-7.94, 1.03, 45.89], [-8.17, -3.44, 44.95], [-9.17, 1.74, 44.95], [-6.06, -3.98, 44.01], [-8.3, 2.87, 44.02], [-6.3, 0.56, 43.39], [-8.05, -1.68, 43.39], [-2.19, 5.77, 42.45], [-7.18, -0.56, 42.45], [-5.95, -1.27, 41.51], [-8.41, 0.15, 41.51], [-7.41, 3.03, 40.89], [-6.94, -4.15, 40.89], [-9.17, 1.74, 39.95], [-8.18, -3.44, 39.95], [-7.06, 1.2, 39.01], [-7.3, -2.32, 39.02], [-9.29, -0.02, 38.39], [-5.06, -1.11, 38.39], [-7.18, -0.56, 37.45], [-2.19, 5.77, 37.45], [-8.94, -1.85, 36.52], [-5.42, 0.72, 36.51], [-6.41, -2.16, 35.95], [-7.94, 1.03, 35.96], [-8.17, -3.44, 34.97], [-9.17, 1.74, 35.04], [-6.04, -4.01, 34.11], [-8.31, 2.9, 34.13], [-6.36, 0.65, 33.41], [-7.99, -1.78, 33.39], [-2.2, 5.78, 32.7], [-7.19, -0.55, 32.45], [-5.85, -1.05, 31.54], [-8.55, -0.02, 31.61]], "relaxed_positions_A": [[-5.98, -1.16, 6.75], [-3.99, -2.31, 8.31], [-5.98, -3.46, 9.87], [-3.99, -2.3, 13.02], [-5.98, -1.15, 14.59], [-5.98, -3.46, 16.16], [-5.98, -1.15, 19.32], [-3.99, -2.3, 20.89], [-5.98, -3.46, 22.46], [-4.01, -2.34, 25.65], [-6.01, -1.16, 27.15], [-6.06, -3.45, 28.77], [-7.98, 2.3, 6.75], [-5.98, 1.15, 8.31], [-7.98, -0.0, 9.87], [-5.98, 1.15, 13.02], [-7.98, 2.3, 14.59], [-7.98, 0.0, 16.16], [-7.98, 2.3, 19.32], [-5.98, 1.15, 20.89], [-7.98, 0.0, 22.46], [-5.94, 1.16, 25.6], [-7.99, 2.31, 27.05], [-7.98, 0.03, 28.62], [-3.99, 2.3, 6.75], [-1.99, 1.15, 8.31], [-3.99, -0.0, 9.87], [-2.0, 1.15, 13.02], [-3.99, 2.3, 14.59], [-3.99, 0.0, 16.16], [-3.99, 2.3, 19.32], [-2.0, 1.15, 20.89], [-3.99, 0.0, 22.46], [-2.06, 1.18, 25.61], [-4.0, 2.31, 27.26], [-4.02, -0.03, 28.76], [-5.98, 5.75, 6.75], [-3.99, 4.6, 8.31], [-5.98, 3.45, 9.87], [-3.99, 4.61, 13.02], [-5.98, 5.76, 14.59], [-5.98, 3.46, 16.16], [-5.98, 5.76, 19.32], [-3.99, 4.61, 20.89], [-5.98, 3.46, 22.46], [-4.05, 4.61, 25.69], [-6.01, 5.75, 27.32], [-6.04, 3.41, 28.8], [-7.98, -4.61, 6.75], [-7.98, 4.6, 8.31], [-2.0, 10.36, 9.87], [-7.98, 4.61, 13.02], [-7.98, -4.61, 14.59], [0.0, 0.0, 16.16], [-7.98, -4.61, 19.32], [-7.98, 4.61, 20.89], [0.0, 0.0, 22.46], [-7.94, 4.65, 25.6], [-8.0, -4.59, 27.13], [-2.0, 10.36, 28.6], [-1.99, 5.75, 6.75], [-7.98, -2.31, 8.31], [-2.0, 3.45, 9.87], [-7.98, -2.3, 13.02], [-2.0, 5.76, 14.59], [-2.0, 3.46, 16.16], [-2.0, 5.76, 19.32], [-7.98, -2.3, 20.89], [-2.0, 3.46, 22.46], [-8.0, -2.31, 25.57], [-2.01, 5.76, 27.16], [-1.98, 3.48, 28.77], [-1.99, -1.16, 6.75], [-1.99, 8.06, 8.31], [-3.99, 6.91, 9.87], [-2.0, 8.06, 13.02], [-2.0, -1.15, 14.59], [-3.99, 6.91, 16.16], [-2.0, -1.15, 19.32], [-2.0, 8.06, 20.89], [-3.99, 6.91, 22.46], [-2.04, 8.03, 25.55], [-2.01, -1.16, 27.13], [-3.98, 6.95, 28.8], [-3.55, -1.79, 50.91], [-4.82, 1.82, 50.9], [-5.18, -2.86, 49.76], [-6.18, 2.32, 50.04], [-4.99, 6.86, 49.07], [-5.37, 3.54, 49.08], [-5.32, -4.6, 48.35], [-3.05, 4.63, 48.35], [-5.18, 5.2, 47.5], [-8.18, 4.62, 47.43], [-6.95, 3.92, 46.51], [-3.42, 6.48, 46.5], [-4.42, 3.6, 45.95], [-5.95, 6.79, 45.95], [-6.18, 2.32, 45.01], [-5.18, -2.86, 45.01], [-4.06, 1.77, 44.07], [-4.31, -1.74, 44.08], [-4.31, 6.32, 43.45], [-6.06, 4.08, 43.45], [-8.18, 4.62, 42.51], [-5.18, 5.2, 42.51], [-3.95, 4.49, 41.57], [-6.41, 5.91, 41.57], [-3.42, -1.58, 40.95], [-4.95, 1.61, 40.95], [-5.18, -2.87, 40.01], [-6.18, 2.32, 40.01], [-5.06, 6.96, 39.07], [-5.3, 3.44, 39.08], [-7.3, 5.74, 38.45], [-3.07, 4.65, 38.45], [-5.18, 5.2, 37.51], [-8.18, 4.62, 37.51], [-6.95, 3.9, 36.57], [-3.41, 6.49, 36.57], [-4.41, 3.6, 35.98], [-5.96, 6.8, 35.97], [-6.18, 2.32, 35.0], [-5.18, -2.86, 35.03], [-4.04, 1.75, 34.1], [-4.33, -1.72, 34.09], [-4.38, 6.41, 33.37], [-5.99, 3.99, 33.39], [-8.17, 4.62, 32.67], [-5.18, 5.19, 32.41], [-3.85, 4.66, 31.54], [-6.52, 5.7, 31.52], [-1.55, 3.97, 50.91], [-2.83, 7.58, 50.9], [-3.19, 2.9, 49.76], [-4.19, 8.08, 50.04], [-1.0, 2.25, 49.07], [-1.38, -1.07, 49.08], [-3.32, 1.16, 48.35], [-9.04, 3.48, 48.35], [-1.19, 0.59, 47.5], [-4.19, 0.02, 47.43], [-2.96, -0.69, 46.51], [-7.41, -5.04, 46.5], [-2.43, 9.36, 45.95], [-1.96, 2.19, 45.95], [-4.19, 8.08, 45.01], [-3.19, 2.9, 45.01], [-2.07, 7.53, 44.07], [-2.31, 4.02, 44.08], [-8.3, -5.2, 43.45], [-2.07, -0.53, 43.45], [-4.19, 0.01, 42.51], [-1.19, 0.59, 42.51], [-9.94, 3.33, 41.57], [-2.42, 1.3, 41.57], [-1.43, 4.18, 40.95], [-2.95, 7.37, 40.95], [-3.19, 2.89, 40.01], [-4.19, 8.08, 40.01], [-1.07, 2.35, 39.07], [-3.31, 9.2, 39.08], [-3.31, 1.14, 38.45], [-9.05, 3.5, 38.45], [-1.19, 0.59, 37.51], [-4.19, 0.02, 37.51], [-2.97, -0.71, 36.57], [-7.4, -5.03, 36.57], [-2.41, 9.36, 35.98], [-1.97, 2.17, 35.97], [-4.19, 8.08, 34.99], [-3.19, 2.89, 35.04], [-2.06, 7.51, 34.12], [-2.33, 4.05, 34.13], [-0.38, 1.82, 33.39], [-2.02, -0.6, 33.41], [-4.19, 0.02, 32.63], [-1.19, 0.59, 32.46], [-9.81, 3.48, 31.62], [-2.49, 1.1, 31.53], [-7.54, 2.81, 50.91], [-6.82, -3.94, 50.9], [-9.17, 1.75, 49.76], [-8.18, -3.44, 50.04], [-6.99, 1.1, 49.07], [-7.37, -2.22, 49.08], [-9.31, 0.01, 48.35], [-5.05, -1.13, 48.35], [-7.18, -0.56, 47.5], [-2.19, 5.77, 47.43], [-8.94, -1.84, 46.51], [-5.41, 0.72, 46.5], [-6.42, -2.16, 45.95], [-7.94, 1.04, 45.95], [-8.18, -3.44, 45.01], [-9.17, 1.74, 45.01], [-6.06, -3.98, 44.07], [-8.3, 2.87, 44.08], [-6.3, 0.56, 43.45], [-8.06, -1.68, 43.45], [-2.19, 5.77, 42.51], [-7.18, -0.56, 42.51], [-5.95, -1.27, 41.57], [-8.41, 0.15, 41.57], [-7.41, 3.03, 40.95], [-6.94, -4.15, 40.95], [-9.17, 1.74, 40.01], [-8.18, -3.44, 40.01], [-7.06, 1.2, 39.07], [-7.3, -2.32, 39.08], [-9.29, -0.02, 38.45], [-5.06, -1.11, 38.45], [-7.18, -0.56, 37.51], [-2.19, 5.77, 37.51], [-8.95, -1.86, 36.57], [-5.4, 0.73, 36.57], [-6.4, -2.14, 35.97], [-7.95, 1.03, 35.98], [-8.18, -3.44, 35.0], [-9.17, 1.74, 35.05], [-6.04, -4.01, 34.12], [-8.31, 2.89, 34.13], [-6.35, 0.64, 33.4], [-7.99, -1.78, 33.38], [-2.2, 5.77, 32.67], [-7.19, -0.55, 32.44], [-5.88, -1.06, 31.51], [-8.54, 0.01, 31.6]], "largest_force_eV_per_A": 0.026}, "run_times": ["structure search with the learned potential PET-MAD and D3 (228 atoms): 420 s on 16 vCPUs (AMD EPYC).", "r²SCAN+rVV10 potentials and edges of a bulk crystal in our DFT code (6 atoms): 5 s on 16 vCPUs (AMD EPYC).", "HSE06 band edges of a bulk crystal in our DFT code (6 atoms): 9 s on 16 vCPUs (AMD EPYC).", "r²SCAN+rVV10 potentials and edges of a bulk crystal in our DFT code (12 atoms): 6 s on 16 vCPUs (AMD EPYC).", "HSE06 band edges of a bulk crystal in our DFT code (12 atoms): 31 s on 16 vCPUs (AMD EPYC).", "r²SCAN+rVV10 relaxation of a slab in our DFT code, 2 runs (144 to 228 atoms): 3,481 to 6,207 s each on 16 vCPUs (Intel Xeon).", "r²SCAN+rVV10 single point of a slab in our DFT code, 2 runs (144 to 228 atoms): 308 to 1,835 s each on 16 vCPUs (Intel Xeon).", "r²SCAN+rVV10 relaxation of a slab in our DFT code (84 atoms): 43 s on 16 vCPUs (AMD EPYC).", "r²SCAN+rVV10 single point of a slab in our DFT code (84 atoms): 30 s on 16 vCPUs (AMD EPYC)."]}